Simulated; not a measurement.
{"formula": "YGaSn", "space_group": "I4_1md", "property": "plasma frequency and Fermi velocity", "method": {"name": "r²SCAN", "program": "The DFT code and BoltzTraP2 26.3.1", "known_error": "In our tests on 28 metals, its plasma frequencies missed the measured ones by 13% in the median and were mostly too high, most of all in the magnets Fe and FeSn, at 1.7 and 2.6 times the measured."}, "notes": ["BoltzTraP2 interpolated the bands from 335 irreducible k-points. The sums over the Fermi surface are at 300 K, without spin–orbit coupling. The plasma frequency is Drude's, unscreened. All electrons are taken to have one mean free path λ, which isn't calculated. Correlations that make electrons heavier are left out."], "structure": {"cell": {"a": 4.232, "c": 16.224}, "sites": [["Y", "4a", 0, 0, 0], ["Ga", "4a", 0, 0, 0.4251], ["Sn", "4a", 0, 0, 0.5849]], "relaxed_in": "r²SCAN", "starting_structure": "a guess, made by putting other elements into a structure that a learned potential had relaxed, and scaling its cell"}, "values": {"plasma_frequency_eV": 4.13, "rms_fermi_velocity_1e5_m_per_s": 6.16, "resistivity_times_mean_free_path_1e-16_ohm_m2": 18.8, "lowest_plasma_frequency_eV": 3.94, "highest_plasma_frequency_eV": 4.49, "resistivity_times_mean_free_path_along_best_axis_1e-16_ohm_m2": 17.1, "resistivity_times_mean_free_path_along_worst_axis_1e-16_ohm_m2": 19.8}, "ground_state": {"method": "r²SCAN", "program": "dft", "energy_above_hull_meV_per_atom": 190, "magnetic_order": "none"}, "notes_on_the_results": {"notes": ["The plasma frequency is 3.94 eV in the ab plane and 4.49 along c, with a root mean square of 4.13. On their own k-mesh, these sums have 0.42 states per eV and atom at the Fermi level.", "The resistivity times λ is 19.8 × 10⁻¹⁶ Ω m² in the ab plane and 17.1 along c, with a harmonic mean of 18.8."]}, "run_times": {"this_property": ["r²SCAN single point with band energies, 2 runs (6 atoms, 400 k-points): 18 s (bands at 60 k-points) and 22 s (bands at 157 k-points) on 4 vCPUs (AMD EPYC).", "r²SCAN single point with band energies, 3 runs (6 atoms, 400 k-points): from 8 s (bands at 335 k-points) to 15 s (bands at 320 k-points) on 16 vCPUs (AMD EPYC), summing to 37 s.", "BoltzTraP2, band interpolation and Boltzmann transport, 3 runs (6 atoms, 4 bands): from 5 s (60 irreducible k-points) to 6 s (335 irreducible k-points) on 4 vCPUs (AMD EPYC), summing to 16 s.", "Together these used 14 vCPU-minutes."]}}